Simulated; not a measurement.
{"material": "P4/mmm MnPd(110) on R-3m GaGeTe(0001)", "family": "metals on semiconductors and insulators", "design": {"substrate": "GaGeTe", "film": "MnPd", "fit": 1}, "method": "One abrupt interface between two stoichiometric slabs in vacuum, at 0 K, with the film strained to the substrate. Indices are on the axes of each space group's standard setting. Each crystal was relaxed beforehand in r²SCAN+rVV10 in VASP. The learned potential PET-MAD ranked its faces and endings, and with D3 chose the arrangement, and but for magnetic metals and some other magnets set the film's thinning and inner displacements and each slab's far face, which DFT holds as they are. r²SCAN+rVV10 in our DFT code (PAW, 480 eV, dipole correction) relaxed up to 6 Å on each side of the interface, and the same atoms of each slab alone, for up to three pairs of endings. The values are those of the pair with the highest work of separation less the cost of its two cuts, which is the potential's less what the bare slabs gain in DFT. Band edges are those of the unstrained bulk crystals in HSE06, plus any spin–orbit shift from r²SCAN in VASP, lined up by the atoms' potentials in each slab's middle, and followed to the interface along any field there.", "check_against_measurements": {"summary": "The barriers were compared with published measurements on 249 pairs, whatever face was measured and with a pair's two barriers related by its measured gap, and were 0.45 eV off for electrons and 0.53 for holes (root mean square), with the largest misses on wide gaps. Their differences between two substrates under one metal beat predicting none, though for electrons only narrowly without the gaps of over 5 eV, but those between two metals on one substrate didn't: they were 0.44 eV off against 0.38, though 70% of those measured at 0.2 eV or more had the right sign. The works were compared with those of 62 pairs, mostly from liquid drops on ceramics or glass and then raised by 28% (the median by which the solid metals' calculated surface energies exceed their liquids' measured surface tensions), and were 0.76 J/m² too high on average, most of all on nitrides, SiC and diamond, and their differences were worse than predicting none (1.04 against 0.54 J/m²). The dipole is unchecked. Where two metals' barriers were calculated to differ by 0.65 eV or more, the measured difference was typically a third of that, so a ranking of metals is the calculation's, and may not hold in real contacts. The 25 electron barriers that were calculated at 0.6 eV or less, with 1.5 eV or more for holes, were 0.5 eV too low on average. About a fifth of the library was added after this comparison: most of its magnets, ordered alloys and semimetals, every crystal of over 24 atoms, and those with Pr, Nd or a noble gas. Eleven electron barriers with those metals, seven of them Cr's, were then 0.77 eV off, or 0.43 without Cr on BN, which was 2.2 eV too low. Three more were stopped unfinished.", "properties": {"electron barrier": {"bar": "missed, with an error in a change of substrate of 0.63 eV, against a bar of 0.40 and 1.31 for predicting no change", "least_change_taken_as_resolved": "0.65 eV"}, "hole barrier": {"bar": "missed, with an error in a change of substrate of 0.80 eV, against a bar of 0.40 and 1.71 for predicting no change", "least_change_taken_as_resolved": "0.8 eV"}}, "failed": {"a barrier's change between two metals on one substrate": "an error of 0.44 eV, against a bar of 0.40 and 0.38 for predicting no change", "work of separation": "an error in a change of 1.04 J/m², against a bar of 0.45 and 0.54 for predicting no change"}}, "known_limit": "Against measurements of liquid metals on crystals with a gap, this method's works of separation did worse than predicting no change. They are those of ideal, clean faces, and can be many times the measured ones, above all on diamond, SiC and nitrides. Our DFT code often warns that a k-mesh, which is shifted off Γ, lacks the crystal's symmetry. For 107 bulk crystals with that warning, the HSE06 gaps were within 0.1 eV of VASP's. Its effect on the slabs is untested.", "warnings": ["Spin–orbit coupling may close or invert GaGeTe's gap, which these edges don't allow for, so they may be out by a few tenths of an eV.", "r²SCAN often makes a magnetic metal's moments too large, as it may MnPd's.", "Nothing tests how far the two crystals would react in time, or whether this interface could be grown. Other faces, endings or oxygen contents can give very different values."], "substrate": {"formula": "GaGeTe", "space_group": "R-3m", "lattice_lengths_A": [4.054, 4.054, 35.182], "face": "(0001)", "cells_in_the_ending": 1, "outer_planes_before_relaxing": "Te, Ga at 1.3 Å", "on_the_relaxed_bare_face": "each element's outermost atom lies at a depth of 0.0 Å for Te, 1.3 Å for Ga and 3.7 Å for Ge", "hse06_gap_eV": 0.8, "r2scan_rvv10_gap_without_spin_orbit_coupling_eV": 0.51, "spin_orbit_coupling_included": true, "bare_ionisation_energy_eV": 4.62, "bare_electron_affinity_eV": 3.82}, "film": {"formula": "MnPd", "space_group": "P4/mmm", "lattice_lengths_A": [2.842, 2.842, 3.6], "face": "(110)", "cells_in_the_ending": 1, "outer_planes_before_relaxing": "MnPd, MnPd at 2.0 Å", "on_the_relaxed_bare_face": "each element's outermost atom lies at a depth of 0.0 Å for Mn and 0.1 Å for Pd", "note": "The lattice lengths are the unstrained crystal's, and the bare levels the strained film's.", "bare_work_function_eV": 4.28}, "fit": "2 cells of MnPd(110) on 2 of GaGeTe(0001), with [1-10] along [1-210], in 28.5 Å² and 48 atoms; the film is strained by +0.9% and −2.5% in the plane and +0.9% along its normal", "values": {"electron_barrier_eV": 0.33, "hole_barrier_eV": 0.47, "work_of_separation_J_per_m2": 0.93, "shortest_distance_across_A": 2.7, "interface_dipole_eV": 0.13}, "standard_errors": {}, "definitions": {"electron_barrier_eV": "The substrate's conduction edge less the Fermi level.", "hole_barrier_eV": "The Fermi level less the substrate's valence edge.", "work_of_separation_J_per_m2": "The energy to part the interface into two relaxed slabs, with the film still strained.", "shortest_distance_across_A": "The shortest distance between an atom of the substrate and one of the film.", "interface_dipole_eV": "How far joining raises the film's levels against the substrate's, from where a common vacuum level puts them."}, "search": ["the learned potential PET-MAD, with D3's dispersion, relaxed 32 placings, and has a work of separation of 1.24 J/m² for this one", "GaGeTe ends, before relaxing and in one cell of its face, in Te, Ga at 1.3 Å", "MnPd ends, before relaxing and in one cell of its face, in MnPd, MnPd at 2.0 Å", "MnPd's (110) is (100) on the fcc-like axes that are often used for it", "the potential has no spin, and was given V in place of Mn", "in the search, magnetic MnPd kept its bulk's structure throughout"], "other_endings": [], "bonding": "shortest distance across 2.70 Å (Mn–Te, the film's atom first); contacts within 1.17 times their covalent radii and 0.7 Å of both atoms' shortest: Mn–Te 10.5 per nm² at 2.70–3.10 Å, Pd–Te 7.0 per nm² at 2.91–2.94 Å", "magnetism": ["bulk MnPd is antiferromagnetic, with 4.1 µB on Mn, which came lowest from 6 collinear starts in VASP's r²SCAN before it was relaxed, by 89 meV for each magnetic atom; longer and non-collinear orders weren't tried, and the real crystal's may differ", "in our DFT code's spheres, which differ from VASP's, its magnetic atoms nearest the interface have 4.2 µB on Mn, against 4.3 µB on Mn at the bare face; inside the slab they have 4.1 µB on Mn", "MnPd's cells are counted as magnetic ones, and its slab's moments needn't cancel", "with spins started as in the bulk, the joined cell has −0.4 µB, and its parts 0.0"], "moments_of_the_structures_atoms_bohr_magnetons": [-0.0, -0.0, -0.0, -0.0, -0.0, -0.0, -0.0, -0.0, 0.0, 0.0, 0.0, 0.0, 0.0, 0.0, 0.0, 0.0, -0.0, -0.0, -0.0, -0.0, -0.0, -0.01, -0.03, -0.02, -0.06, -4.29, 4.1, -0.01, -0.0, -4.1, 4.1, 0.0, 0.01, -4.08, 4.19, 0.07, -0.07, -4.29, 4.1, -0.01, -0.0, -4.1, 4.1, 0.0, 0.01, -4.06, 4.15, 0.07], "structure": {"cell_A": [[4.054, 0.0, 0.0], [0.0, 7.022, 0.0], [0.0, 0.0, 46.08]], "symbols": "Te Ga Ge Ge Ga Te Te Ga Ge Ge Ga Te Te Ga Ge Ge Ga Te Te Ga Ge Ge Ga Te Pd Mn Mn Pd Pd Mn Mn Pd Pd Mn Mn Pd Pd Mn Mn Pd Pd Mn Mn Pd Pd Mn Mn Pd", "substrate_atoms": 24, "positions_from_the_learned_potential_A": [[0.01, 0.0, 6.71], [2.03, 1.17, 7.97], [2.03, 1.17, 10.39], [0.0, 2.34, 11.2], [4.05, 2.34, 13.63], [2.03, 3.51, 14.89], [0.0, 2.34, 18.45], [2.03, 3.51, 19.71], [2.03, 3.51, 22.14], [2.03, 1.18, 22.96], [2.01, 1.25, 25.42], [4.04, 2.35, 26.98], [2.03, 3.51, 6.71], [0.01, 4.68, 7.97], [0.0, 4.68, 10.39], [2.03, 5.85, 11.2], [2.03, 5.85, 13.63], [4.05, 7.02, 14.89], [2.03, 5.85, 18.45], [-0.0, 7.02, 19.71], [4.05, 7.02, 22.14], [4.05, 4.67, 22.94], [0.01, 4.57, 25.38], [2.03, 5.85, 26.57], [1.95, 4.05, 39.37], [3.97, 2.29, 39.37], [1.95, 2.29, 37.34], [3.97, 4.05, 37.34], [1.95, 4.05, 35.31], [3.97, 2.29, 35.31], [1.95, 2.29, 33.29], [3.97, 4.05, 33.29], [1.95, 4.05, 31.26], [3.97, 2.29, 31.26], [1.95, 2.29, 29.23], [3.97, 4.05, 29.23], [1.95, 0.54, 39.37], [3.97, 5.8, 39.37], [1.95, 5.8, 37.34], [3.97, 0.54, 37.34], [1.95, 0.54, 35.31], [3.97, 5.8, 35.31], [1.95, 5.8, 33.29], [3.97, 0.54, 33.29], [1.95, 0.54, 31.26], [3.97, 5.8, 31.26], [1.95, 5.8, 29.23], [3.97, 0.54, 29.23]], "relaxed_positions_A": [[0.01, 0.0, 6.71], [2.03, 1.17, 7.97], [2.03, 1.17, 10.39], [0.0, 2.34, 11.2], [4.05, 2.34, 13.63], [2.03, 3.51, 14.89], [0.0, 2.34, 18.45], [2.03, 3.51, 19.71], [2.03, 3.51, 22.14], [2.03, 1.18, 22.96], [2.01, 1.18, 25.43], [4.03, 2.26, 26.95], [2.03, 3.51, 6.71], [0.01, 4.68, 7.97], [0.0, 4.68, 10.39], [2.03, 5.85, 11.2], [2.03, 5.85, 13.63], [4.05, 7.02, 14.89], [2.03, 5.85, 18.45], [0.0, 7.02, 19.71], [4.05, 7.02, 22.14], [4.05, 4.67, 22.93], [0.0, 4.51, 25.37], [2.03, 5.78, 26.55], [1.96, 4.0, 39.43], [3.98, 2.24, 39.43], [1.96, 2.24, 37.4], [3.98, 4.0, 37.4], [1.96, 4.0, 35.38], [3.98, 2.24, 35.38], [1.96, 2.24, 33.33], [3.99, 4.0, 33.35], [1.96, 4.0, 31.3], [3.99, 2.24, 31.3], [1.96, 2.23, 29.26], [3.99, 3.96, 29.31], [1.96, 0.49, 39.43], [3.98, 5.75, 39.43], [1.96, 5.75, 37.4], [3.98, 0.49, 37.4], [1.96, 0.49, 35.38], [3.98, 5.75, 35.38], [1.96, 5.75, 33.33], [3.99, 0.48, 33.35], [1.96, 0.48, 31.3], [3.99, 5.75, 31.27], [1.96, 5.75, 29.25], [3.99, 0.51, 29.31]], "largest_force_eV_per_A": 0.039}, "run_times": ["structure search with the learned potential PET-MAD and D3 (48 atoms): 95 s on 16 vCPUs (AMD EPYC).", "r²SCAN+rVV10 potentials and edges of a bulk crystal in our DFT code (6 atoms): 5 s on 16 vCPUs (AMD EPYC).", "HSE06 band edges of a bulk crystal in our DFT code (6 atoms): 15 s on 16 vCPUs (AMD EPYC).", "r²SCAN+rVV10 relaxation of a slab in our DFT code, 3 runs (24 to 48 atoms): 30 to 463 s each on 16 vCPUs (AMD EPYC, Intel Xeon).", "r²SCAN+rVV10 single point of a slab in our DFT code, 3 runs (24 to 48 atoms): 83 to 290 s each on 16 vCPUs (Intel Xeon)."]}